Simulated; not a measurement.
{"series": "Pairs of Al on a site of Si with a defect between the sites in α-quartz, at the charge 0", "what_changes": "the partner", "about": "These values are gathered from the members' own records, and the series may have further members that aren't given here. A pair of members is compared in the methods that have both. The methods disagree on it if two put it in opposite orders, each by more than any stated margin, and it's otherwise too close to tell if one is within that margin. Signs are counted likewise. A percentage is null where the mean size is within the margin. Agreement between methods doesn't show that they're right.", "quantities": [{"quantity": "the relaxation volume, in Å³", "methods_and_checks": ["Plane-wave PAW DFT, from supercells' stresses, with each method on its own lattice. Against measurements, and as a share of their mean size, HSE06 missed the volumes of 12 dopants in Si, Ge, GaAs and diamond by 20% on average, the pressure shifts of 16 levels in Si, Ge, GaAs and InP by 19%, and the traceless dipoles of 6 defects in Si and diamond by 26%, with every clear sign right. Most of those levels' shifts are largely the band's own. No other host was checked, and so no oxide or nitride."], "members": [{"member": "an interstitial Cu", "note": "This volume may depend on the supercell."}, {"member": "an interstitial H", "HSE06": 12.4, "DD-r²SCAN": 11.1, "r²SCAN": 10.6, "HSEsol": 11.6}, {"member": "an interstitial K", "note": "This volume probably depends on the supercell."}, {"member": "an interstitial Li", "note": "This volume may depend on the supercell."}, {"member": "an interstitial Na", "note": "This volume may depend on the supercell."}]}]}